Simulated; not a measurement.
{"formula": "LaAs3O9", "space_group": "C222_1", "property": "band gap", "method": {"name": "HSE06, without phonons or spin–orbit coupling, but for the values that name the coupling", "program": "dft", "known_error": "In our tests on crystals other than halides to which it gave 4 to 6 eV, HSE06 missed 14 measured band gaps by 0.4 eV on average, nearly always too narrow, and 28 edges of absorption by as much, either way."}, "notes": ["Coordinates of k are in the reciprocal axes of the conventional cell."], "caution": "The crystal's structure or ground state is in some doubt; see the notes after the results.", "values": {"band_gap_eV": 5.23, "gap_type": "direct", "valence_top_at": "Γ", "conduction_bottom_at": "Γ", "least_direct_gap_eV": 5.23, "band_gap_with_spin_orbit_eV": 5.23}, "structure": {"cell": {"a": 9.034, "b": 11.713, "c": 7.653}, "sites": [["La", "4a", 0.1201, 0, 0], ["As", "4a", 0.7478, 0, 0], ["As", "8c", 0.0188, 0.3241, 0.4561], ["O", "4b", 0, 0.3879, 0.25], ["O", "8c", 0.0097, 0.1868, 0.0471], ["O", "8c", 0.1339, 0.3874, 0.9391], ["O", "8c", 0.1485, 0.025, 0.6742], ["O", "8c", 0.1716, 0.3733, 0.5411]], "relaxed_in": "r²SCAN", "starting_structure": "a guess, made by putting other elements into another crystal's structure, and relaxing or resizing it with learned potentials"}, "ground_state": {"method": "r²SCAN", "program": "dft", "energy_above_hull_meV_per_atom": 31, "band_gap_eV": 3.99, "magnetic_order": "none"}, "notes_on_the_results": {"notes": ["The valence bands are as high at the zone-boundary point k = (0, 0, 0.5), to within 0.01 eV.", "Spin–orbit coupling doesn't change the gap in r²SCAN on this structure, and so is taken not to change HSE06's.", "The remaining notes are on the crystal's structure and ground state.", "Learned potentials relaxed some other structures of this formula and put them higher, and DFT didn't calculate them, so one may still be lower."]}, "run_times": {"this_property": ["HSE06 single point with band energies (26 atoms, 3×3×3 k-mesh, bands at 5 k-points): 40 s on 16 vCPUs (AMD EPYC).", "r²SCAN+SOC single point with band energies (26 atoms, 3×3×3 k-mesh, with a search for the band edges over many further k-points): 98 s on 16 vCPUs (AMD EPYC).", "Together these used 37 vCPU-minutes.", "Of these, the runs added for a study of the band edges with spin–orbit coupling (methods run: r²SCAN+SOC) used 26 vCPU-minutes.", "A calculation may also rest on runs that weren't added for it."]}}